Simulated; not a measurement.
{"step": "SiHI* → SiI* + H*", "face": "C54-TiSi₂(111)", "method": "r²SCAN+rVV10 single points in two plane-wave PAW programs, our DFT code and VASP 6.6.1 (at 600 eV, mostly on its GW or hard potentials, with real-space projectors and from a rough start in RPBE), on a saddle and the minima on its two sides, as rev-vdW-DF2 made them from a learned potential's path. They share the slab of 72 atoms, the k-mesh and the smearing. Both values are without spin, so that they can be compared. rev-vdW-DF2 found no moment at the saddle, though r²SCAN may have a lower, magnetic state. The minima needn't be the lowest states of the reactants and products, and a star marks what is adsorbed. This tests the programs, and says nothing of the functional's own error.", "bonded": {"before": "Si to 2 Si and 2 Ti; H to 1 Ti", "top": "Si to 2 Si and 1 Ti; H to 1 Si and 1 Ti", "after": "Si to 3 Si and 2 Ti; H to 1 Si and 1 Ti"}, "top_above_the_minimum_before_it_eV": {"our DFT code": 0.09, "VASP": 0.094, "difference": "0.004 eV, of values near zero"}, "top_above_the_minimum_after_it_eV": {"our DFT code": 0.242, "VASP": 0.245, "difference": "0.003 eV, 1.2% of their mean size"}, "run_times": ["r²SCAN+rVV10 single point on a slab in our DFT code, with a search for lower electronic states, 3 runs (75 atoms): 118 to 142 s each on 16 vCPUs (AMD EPYC)."]}